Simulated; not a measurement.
{"formula": "Hf3Co2Ga4", "space_group": "P-6", "property": "magnetic ground state among collinear orders", "method": {"name": "r²SCAN", "program": "dft", "known_error": "On metals of V to Ni other than oxides and halides in our tests, it told rightly whether a magnet has a net moment or is an antiferromagnet in 82 of 96, made strong magnets' net moments 14% too large on average, and gave moments to 13 of 22 that have no magnetic order. Its competing phases and elements may have used any of our builds. Put on one zero, their energies agreed within 0.13 meV per atom in nine of ten, but about one magnetic run in fifty ended in another state."}, "notes": ["The moments are spins alone, and a site's is that within a sphere whose radius is about 0.4 of its atom's shortest bond.", "A label such as Co2 counts that element's sites, in the structure's order.", "The values with spin–orbit coupling rest on a further run, with no atom moved and the spins started along c. All the others leave it out.", "Plain r²SCAN's moments in the antiferromagnetic metals that we tested were about right where the measured ones are large, but 1 to 2 μB too high where those are about 2 μB or less. Plain r²SCAN also gives moments, small or large, to many metals that have no magnetic order."], "caution": "Some of these results are doubtful; see the notes after them.", "values": {"magnetic_order": "antiferromagnetic", "kind_of_order_is_decided_in_this_method": true, "net_moment_μB_per_formula_unit": 0.0, "site_moments_μB": {"Co2": [0.85, -0.85]}, "with_spin_orbit": {"sizes_of_spin_moments_μB": {"Co": {"from": 0.0, "to": 0.85}}}, "without_it_on_the_same_k_points": {"sizes_of_spin_moments_μB": {"Co": {"from": 0.0, "to": 0.87}}}, "list_of_orders": [{"order": "the ground state's order (spins opposed in all of the Co2–Co2 pairs at 3.80 Å and none at 6.54 Å)", "energy_meV_per_magnetic_atom": -31}, {"order": "spins opposed in all of the Co2–Co2 pairs at 3.80 Å and 2/3 at 6.54 Å", "energy_meV_per_magnetic_atom": -27}, {"order": "spins opposed in all of the Co2–Co2 pairs at 3.80 Å and 1/3 at 6.54 Å", "energy_meV_per_magnetic_atom": -26}, {"order": "no moments", "energy_meV_per_magnetic_atom": 0}]}, "structure": {"cell": {"a": 6.531, "c": 3.825}, "sites": [["Hf", "3j", 0.0158, 0.4165, 0], ["Co", "1a", 0, 0, 0], ["Co", "1d", "1/3", "2/3", 0.5], ["Ga", "1f", "2/3", "1/3", 0.5], ["Ga", "3k", 0.0128, 0.7631, 0.5]], "relaxed_in": "r²SCAN", "starting_structure": "a guess, made by putting other elements into another crystal's structure, and relaxing or resizing it with learned potentials"}, "ground_state": {"method": "r²SCAN", "program": "dft", "energy_above_hull_meV_per_atom": 0}, "notes_on_the_results": {"notes": ["By their coarse meshes of k-points, the list's energies can be several meV off.", "Spins are opposed in all of the Co2–Co2 pairs at 3.82 Å. The spins form alternating (001) layers, 3.8 Å apart. Only some starts reach its moments, and DFT often gives such a metal moments that the real one lacks, so this one's may not be real.", "This is the lowest state found from eight collinear starts. The list's distances and energies, per magnetic atom, are from rougher runs with fewer k-points, on the structure relaxed from parallel spins. With the two compared states relaxed and with the full k-points, this state lies 36 meV per magnetic atom below the state without moments. The atoms that count as magnetic here are half of the Co."]}}